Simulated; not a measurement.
{"film": "amorphous In–Ga oxide (In:Ga = 2:1)", "defect": "an added N₂ molecule", "series": "N₂ molecules in amorphous In–Ga oxide (In:Ga = 2:1), from site to site", "method": "Plane-wave PAW DFT in our DFT code, at the one k-point (¼, ¼, ¼) and at the film's own fixed lattice. r²SCAN found the structures, with the middle of a smooth cutoff at 330 eV in the searches and then at 540 eV. HSE06, DD-PBE0 and HISS are single points at those structures, at 510 eV. DD-PBE0 has 1/ε∞ = 0.259 of exact exchange, by the film's calculated ε∞, and HISS is a double range-separated hybrid. An even number of electrons was relaxed without spin, and then tested for a lower magnetic state in r²SCAN, but not in the hybrids. \"HSE06, relaxed\" is no single point, but has each structure converged again in HSE06. At each charge DFT relaxed starting structures about the site. Where a first round of those gave a form of the wanted sort, with an even number of electrons, a learned potential proposed more. The lowest form of that sort was taken, which needn't be the lowest in the cell. Where hops were searched, it then settled, step by step, into any lower minimum that it reaches with its charge kept, either over less than 0.2 eV or, if that minimum is no hop away, by a way no higher than its lowest hop. The film wasn't annealed about it. Only whole, neutral N₂ was searched. The first starts lay within about 3.5 Å of the chosen O, and were followed wherever they relaxed to. No dispersion correction was added, which would lower a molecule's energy in the film. Its turning and rattling are treated as harmonic vibrations, which is crude in a wide void. A formation energy counts from the free molecule at rest. The edges are from a 2×2×2 mesh through Γ. Electrons that spread over more than a quarter of the atoms are the band's, and give no value. Atoms' charges and spins, lengths and harmonic wavenumbers are r²SCAN's, the last with all but the defect's own atoms held. A free energy adds the ideal gases, those atoms' modes and an O₂'s spin states, less the chosen O's three modes for each O of the film that those atoms include or replace, and no other change in the film's vibrations or edges. To see whether the glass itself had relaxed, each of r²SCAN's forms was undone and relaxed, which can miss a gain. A form one hop away wasn't, and may include one. It's the end of a hop that was recorded, and others may end lower. In, Ga and Zn count as bonded to O, F or N within 2.65, 2.35 and 2.5 Å, and to Cl within 0.35 more. Two anions are bonded within 2.1 Å, or 2.3 with Cl. A metal's count of O leaves out an added O₂. Its bond to O is broken or made if it passes that length by 0.15 Å on both sides. Coordinates are in Å from the middle of the defect's anions, or from the O that has most of a lone hole, as are a form's distances to the chosen site and to other forms. The film's change leaves out any atom that is added or taken out, with its bonds.", "film's_making": "The film is modelled by 8 cubic, periodic and stoichiometric cells of 180 atoms, with no surface and no hydrogen of their own. A learned potential cooled each from a melt, at 10 K/ps from 1,900 to 700 K, at no pressure. r²SCAN relaxed the cells to zero pressure, though a cube keeps a shear stress of about 1 GPa, and aged them: it put a vacancy (neutral, and +2) or a proton at each O, or a hydride beside each metal atom, relaxed, undid that and relaxed again, and kept any form that was over 0.04 eV lower with no O–O or metal–metal bond. A wider search can still find lower ones. A sputtered or ALD film isn't made so, and its structure may differ.", "known_errors": "At 30 sites of ten such defects in three compositions, r²SCAN's search was repeated with up to twice the starts and other random shakes. Of their 55 forms, 51 kept their energy within 0.05 eV. The other four differed by 0.3 to 0.5 eV (20 to 35% of r²SCAN's mean gap), two each way, so a search can miss a lower form. In cells four times as large, relaxed again in r²SCAN at the lower cutoff and with no new search, 55 formation energies moved by 0.13 eV, and 39 levels by 0.12 (root mean squares; both about 9% of that gap). Those of charged added O, of two holes and of two trapped electrons moved by up to 0.5. At the same structures, 16 r²SCAN levels differed in VASP by 0.04 eV, and 47 formation energies by 0.08 (root mean squares; 3 and 6% of that gap).", "lab_check": "No energy or level of this defect in an amorphous film was compared with a measurement, so those and their trends with composition are unchecked.", "cell": {"atoms": "In48 Ga24 O108", "side_Å": 13.15, "film's_density_g/cm³": 6.44}, "site": "cell 2, site 76, an O that was chosen beside its cell's widest void", "cell's_gap_eV": {"r²SCAN": 1.54, "HSE06": 2.53, "DD-PBE0": 3.31, "HISS": 3.49, "HSE06, relaxed": 2.58}, "charges": [{"charge": "0", "starting_structures": "27", "it_is": "an N₂ molecule", "bonds": ["N–N at 1.094 Å"], "its_anions": [{"atom": "N", "its_metals_(and_how_many_O_each_has)": "none", "Bader_charge_e": -0.01}, {"atom": "N", "its_metals_(and_how_many_O_each_has)": "In at 2.50 Å (4 O)", "Bader_charge_e": -0.08}], "from_the_chosen_site_Å": 2.47, "film's_change": {"furthest_move": "O by 1.57 Å", "move_over_0.5_Å": "4 O and 2 In", "bonds_broken": "5 In–O and 1 Ga–O", "bonds_made": "6 In–O"}, "atoms_within_3.5_Å_xyz": "N -0.27 -0.07 -0.47; N 0.28 0.07 0.47; O 1.76 0.48 -1.87; O 1.57 -2.10 0.76; Ga -1.97 0.62 1.81; O -2.76 -0.21 0.37; O -1.02 2.22 1.64; In 2.36 -0.50 1.72; In 0.24 1.80 -2.51; O -1.03 -0.55 2.88; Ga -0.36 3.15 0.20; In -2.62 -0.71 -1.73; O -1.62 -2.48 -1.40; O -1.36 2.71 -1.28; O 1.28 3.09 -0.73; O 3.13 1.20 0.97", "its_own_atoms'_wavenumbers_cm⁻¹": [2378, 276, 234, 227, 200, 139], "formation_energy_eV": {"r²SCAN": 1.4, "HSE06": 1.64, "DD-PBE0": 1.6, "HISS": 1.29, "HSE06, relaxed": 1.66}, "to_add_for_a_free_energy_eV": {"against": "1 bar of N₂"}}], "notes": ["At charge 0, this is the form into which it settled while its hops were searched, 0.10 eV under the first search's lowest in r²SCAN.", "At charge 0, the film doesn't go back once the defect is undone, but in r²SCAN stays 0.60 eV over where it began."], "note_on_the_runs": "A run of rough relaxations has up to four, with the time of all and the steps of the longest.", "run_times": ["rough r²SCAN relaxations of a search, in our DFT code, 10 runs (180 to 182 atoms): 64 to 1,113 s each on 4 vCPUs (AMD EPYC, Intel Xeon).", "relaxations with a learned potential, and not DFT (182 atoms): 9 s on one shared H100.", "r²SCAN relaxation and single point, in our DFT code, 5 runs (180 to 182 atoms): 267 to 708 s each on 8 vCPUs (AMD EPYC, AMD EPYC 9755, Intel Xeon).", "single points in HSE06, DD-PBE0, HISS, with the search for lower states, in our DFT code, 2 runs (182 atoms): 40 to 43 s each on one H100.", "HSE06 relaxation and single point, in our DFT code, 2 runs (182 atoms): 24 to 25 s each on one H100.", "r²SCAN force constants by finite differences, in our DFT code, 3 runs (180 to 182 atoms): 425 to 770 s each on 8 vCPUs (AMD EPYC, AMD EPYC 9755, Intel Xeon).", "the molecule N₂ in each method, with its modes, in our DFT code (2 atoms): 376 s on 8 vCPUs (Intel Xeon).", "rough r²SCAN relaxations of a search, in our DFT code (180 atoms): 46 s on 8 vCPUs (AMD EPYC).", "single points in HSE06, DD-PBE0, HISS, with the search for lower states, in our DFT code (180 atoms): 37 s on one H200.", "HSE06 relaxation and single point, in our DFT code (180 atoms): 24 s on one H200.", "single points in r²SCAN, HSE06, DD-PBE0, HISS, with the search for lower states, in our DFT code (180 atoms): 130 s on one H200.", "single points in HSE06, with the search for lower states, in our DFT code (180 atoms): 37 s on one H200."]}